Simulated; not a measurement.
{"material": "Cmcm SrSn(001) on I4/mmm Ba₂PbO₄(112)", "family": "metals on semiconductors and insulators", "design": {"substrate": "Ba2PbO4", "film": "SrSn", "fit": 1}, "method": "One abrupt interface between two stoichiometric slabs in vacuum, at 0 K, with the film strained to the substrate. Indices are on the axes of each space group's standard setting. Each crystal was relaxed beforehand in r²SCAN+rVV10 in VASP. The learned potential PET-MAD ranked its faces and endings, and with D3 chose the arrangement, and but for magnetic metals and some other magnets set the film's thinning and inner displacements and each slab's far face, which DFT holds as they are. r²SCAN+rVV10 in our DFT code (PAW, 480 eV, dipole correction) relaxed up to 6 Å on each side of the interface, and the same atoms of each slab alone, for up to three pairs of endings. The values are those of the pair with the highest work of separation less the cost of its two cuts, which is the potential's less what the bare slabs gain in DFT. Band edges are those of the unstrained bulk crystals in HSE06, plus any spin–orbit shift from r²SCAN in VASP, lined up by the atoms' potentials in each slab's middle, and followed to the interface along any field there.", "check_against_measurements": {"summary": "The barriers were compared with published measurements on 249 pairs, whatever face was measured and with a pair's two barriers related by its measured gap, and were 0.45 eV off for electrons and 0.53 for holes (root mean square), with the largest misses on wide gaps. Their differences between two substrates under one metal beat predicting none, though for electrons only narrowly without the gaps of over 5 eV, but those between two metals on one substrate didn't: they were 0.44 eV off against 0.38, though 70% of those measured at 0.2 eV or more had the right sign. The works were compared with those of 62 pairs, mostly from liquid drops on ceramics or glass and then raised by 28% (the median by which the solid metals' calculated surface energies exceed their liquids' measured surface tensions), and were 0.76 J/m² too high on average, most of all on nitrides, SiC and diamond, and their differences were worse than predicting none (1.04 against 0.54 J/m²). The dipole is unchecked. Where two metals' barriers were calculated to differ by 0.65 eV or more, the measured difference was typically a third of that, so a ranking of metals is the calculation's, and may not hold in real contacts. The 25 electron barriers that were calculated at 0.6 eV or less, with 1.5 eV or more for holes, were 0.5 eV too low on average. About a fifth of the library was added after this comparison: most of its magnets, ordered alloys and semimetals, every crystal of over 24 atoms, and those with Pr, Nd or a noble gas. Eleven electron barriers with those metals, seven of them Cr's, were then 0.77 eV off, or 0.43 without Cr on BN, which was 2.2 eV too low. Three more were stopped unfinished.", "properties": {"electron barrier": {"bar": "missed, with an error in a change of substrate of 0.63 eV, against a bar of 0.40 and 1.31 for predicting no change", "least_change_taken_as_resolved": "0.65 eV"}, "hole barrier": {"bar": "missed, with an error in a change of substrate of 0.80 eV, against a bar of 0.40 and 1.71 for predicting no change", "least_change_taken_as_resolved": "0.8 eV"}}, "failed": {"a barrier's change between two metals on one substrate": "an error of 0.44 eV, against a bar of 0.40 and 0.38 for predicting no change", "work of separation": "an error in a change of 1.04 J/m², against a bar of 0.45 and 0.54 for predicting no change"}}, "known_limit": "Against measurements of liquid metals on crystals with a gap, this method's works of separation did worse than predicting no change. They are those of ideal, clean faces, and can be many times the measured ones, above all on diamond, SiC and nitrides. Our DFT code often warns that a k-mesh, which is shifted off Γ, lacks the crystal's symmetry. For 107 bulk crystals with that warning, the HSE06 gaps were within 0.1 eV of VASP's. Its effect on the slabs is untested.", "warnings": ["Nothing tests how far the two crystals would react in time, or whether this interface could be grown. Other faces, endings or oxygen contents can give very different values."], "caution": "Some of these results are doubtful; see the notes after them.", "substrate": {"formula": "Ba2PbO4", "space_group": "I4/mmm", "lattice_lengths_A": [4.31, 4.31, 13.245], "face": "(112)", "cells_in_the_ending": 1, "outer_planes_before_relaxing": "O, BaO at 0.5 Å, Pb at 1.4 Å, BaO at 2.2 Å (the cut goes through a plane of O₂, and leaves it partly filled, with O)", "on_the_relaxed_bare_face": "each element's outermost atom lies at a depth of 0.0 Å for O, 0.3 Å for Ba and 0.9 Å for Pb", "hse06_gap_eV": 2.41, "r2scan_rvv10_gap_without_spin_orbit_coupling_eV": 1.74, "spin_orbit_coupling_included": true, "bare_ionisation_energy_eV": 6.03, "bare_electron_affinity_eV": 3.62}, "film": {"formula": "SrSn", "space_group": "Cmcm", "lattice_lengths_A": [5.071, 12.067, 4.5], "face": "(001)", "cells_in_the_ending": 1, "outer_planes_before_relaxing": "SrSn, SrSn at 2.2 Å", "on_the_relaxed_bare_face": "each element's outermost atom lies at a depth of 0.0 Å for Sr and 0.1 Å for Sn", "note": "The lattice lengths are the unstrained crystal's, and the bare levels the strained film's.", "bare_work_function_eV": 3.29}, "fit": "3 cells of SrSn(001) on 2 of Ba₂PbO₄(112), with [3-10] along [3-1-1], in 88.9 Å² and 134 atoms; the film is strained by +1.0% and −4.2% in the plane and +1.6% along its normal", "values": {"electron_barrier_eV": -0.26, "hole_barrier_eV": 2.67, "work_of_separation_J_per_m2": 2.16, "shortest_distance_across_A": 2.06, "interface_dipole_eV": -0.07}, "standard_errors": {"electron_barrier_eV": 0.26, "hole_barrier_eV": 0.26, "interface_dipole_eV": 0.26}, "definitions": {"electron_barrier_eV": "The substrate's conduction edge less the Fermi level.", "hole_barrier_eV": "The Fermi level less the substrate's valence edge.", "work_of_separation_J_per_m2": "The energy to part the interface into two relaxed slabs, with the film still strained.", "shortest_distance_across_A": "The shortest distance between an atom of the substrate and one of the film.", "interface_dipole_eV": "How far joining raises the film's levels against the substrate's, from where a common vacuum level puts them.", "standard_errors": "Rough allowances for tied endings, a field in a slab, charge in r²SCAN's bands or a semimetal's gap on the k-mesh. They aren't statistical, and leave out the method's own error."}, "search": ["the learned potential PET-MAD, with D3's dispersion, relaxed 32 placings, and has a work of separation of 2.33 J/m² for this one", "Ba₂PbO₄ ends, before relaxing and in one cell of its face, in O, BaO at 0.5 Å, Pb at 1.4 Å, BaO at 2.2 Å (the cut goes through a plane of O₂, and leaves it partly filled, with O)", "SrSn ends, before relaxing and in one cell of its face, in SrSn, SrSn at 2.2 Å"], "other_endings": [], "bonding": "shortest distance across 2.06 Å (Sn–O, the film's atom first); contacts within 1.17 times their covalent radii and 0.7 Å of both atoms' shortest: Sn–O 3.4 per nm² at 2.06–2.35 Å, Sr–O 10.1 per nm² at 2.27–2.56 Å, Sn–Ba 2.3 per nm² at 3.87–4.00 Å", "structure": {"cell_A": [[6.096, 7.29, 0.0], [-6.096, 7.29, 0.0], [0.0, 0.0, 46.08]], "symbols": "O O Ba Pb Ba O O O O Ba Pb Ba O O O O Ba Pb Ba O O O O Ba Pb Ba O O O O Ba Pb Ba O O O O Ba Pb Ba O O O O Ba Pb Ba O O O O Ba Pb Ba O O O O Ba Pb Ba O O O O Ba Pb Ba O O O O Ba Pb Ba O O O O Ba Pb Ba O O O O Ba Pb Ba O O O O Ba Pb Ba O O Sr Sn Sr Sn Sr Sn Sr Sn Sr Sn Sr Sn Sr Sn Sr Sn Sr Sn Sr Sn Sr Sn Sr Sn Sr Sn Sr Sn Sr Sn Sr Sn Sr Sn Sr Sn", "substrate_atoms": 98, "positions_from_the_learned_potential_A": [[-2.19, 8.15, 6.87], [0.31, 6.03, 6.87], [2.89, 5.89, 7.13], [-0.27, 7.81, 7.71], [-3.16, 9.35, 8.88], [0.14, 9.63, 8.66], [1.6, 7.07, 9.16], [4.74, 6.99, 9.39], [3.04, 4.48, 9.62], [0.04, 12.0, 9.72], [3.05, 6.4, 10.61], [0.02, 0.81, 11.45], [-3.05, 8.36, 11.53], [4.57, 5.73, 12.01], [1.52, 5.73, 12.01], [0.0, 3.13, 12.49], [-3.05, 10.65, 12.59], [0.0, 12.39, 13.39], [3.05, 6.84, 14.2], [-0.0, 14.35, 14.3], [1.52, 4.46, 14.78], [-1.52, 11.75, 14.78], [-3.05, 9.15, 15.26], [-0.0, 9.37, 15.36], [3.05, 3.82, 16.16], [0.0, 5.56, 16.96], [3.05, 5.79, 17.07], [-1.52, 10.48, 17.55], [1.52, 3.19, 17.55], [0.0, 0.59, 18.03], [-3.05, 8.1, 18.13], [0.0, 9.84, 18.93], [3.05, 4.29, 19.73], [-0.0, 11.8, 19.83], [-4.58, 9.0, 20.29], [-1.49, 9.23, 20.43], [3.02, 6.57, 20.94], [-0.05, 14.18, 20.82], [-3.06, 8.55, 21.74], [-0.01, 3.07, 22.45], [2.69, 3.3, 22.45], [-1.56, 8.24, 23.38], [-4.57, 7.64, 23.13], [-0.14, 5.52, 23.29], [2.98, 5.64, 23.45], [0.18, 0.22, 24.81], [-3.01, 9.77, 24.94], [1.41, 10.38, 26.52], [-1.99, 2.59, 27.76], [3.91, 8.15, 6.87], [0.31, 13.32, 6.87], [-3.2, 5.89, 7.13], [-0.27, 0.52, 7.71], [2.93, 9.35, 8.88], [0.14, 2.34, 8.66], [-4.5, 7.07, 9.16], [-1.35, 6.99, 9.39], [-3.05, 4.48, 9.62], [0.04, 4.71, 9.72], [-3.04, 6.4, 10.61], [0.02, 8.1, 11.45], [3.05, 8.36, 11.53], [-1.52, 5.73, 12.01], [-4.57, 5.73, 12.01], [0.0, 10.42, 12.49], [3.05, 10.65, 12.59], [-0.0, 5.1, 13.39], [-3.05, 6.84, 14.2], [-0.0, 7.06, 14.3], [1.52, 11.75, 14.78], [-1.52, 4.46, 14.78], [3.05, 9.15, 15.26], [-0.0, 2.08, 15.36], [-3.05, 3.82, 16.16], [0.0, 12.85, 16.96], [-3.05, 5.79, 17.07], [-1.52, 3.19, 17.55], [1.52, 10.48, 17.55], [0.0, 7.88, 18.03], [3.05, 8.1, 18.13], [0.0, 2.55, 18.93], [-3.05, 4.29, 19.73], [-0.0, 4.51, 19.83], [1.54, 9.21, 20.41], [-1.52, 1.9, 20.39], [-2.84, 6.51, 21.01], [0.01, 6.84, 20.84], [3.06, 8.59, 21.8], [0.0, 10.32, 22.52], [3.1, 10.58, 22.77], [4.63, 7.79, 23.24], [1.53, 8.13, 23.42], [-1.2, 11.56, 24.43], [-2.81, 5.66, 23.51], [0.0, 7.16, 24.65], [3.33, 9.22, 25.18], [0.15, 2.38, 25.13], [-1.75, 9.75, 27.47], [3.77, 8.27, 39.21], [-4.83, 8.27, 39.2], [0.42, 3.4, 36.87], [3.0, 10.71, 36.86], [3.8, 8.28, 34.53], [-4.9, 8.24, 34.53], [0.48, 3.38, 32.2], [3.07, 10.67, 32.29], [3.82, 8.34, 29.53], [-4.84, 8.2, 29.86], [0.24, 3.23, 27.33], [2.67, 11.38, 27.8], [-2.33, 10.7, 39.21], [1.27, 10.7, 39.2], [0.42, 13.12, 36.87], [3.0, 5.85, 36.86], [-2.29, 10.71, 34.53], [1.2, 10.67, 34.53], [0.38, 13.16, 32.23], [3.01, 5.86, 32.16], [-2.39, 10.68, 29.58], [1.13, 10.69, 30.17], [-0.53, 11.82, 26.57], [2.56, 5.93, 27.4], [-2.33, 5.84, 39.21], [1.27, 5.84, 39.2], [0.42, 8.26, 36.87], [-3.1, 8.28, 36.86], [-2.29, 5.85, 34.53], [1.2, 5.81, 34.53], [0.44, 8.25, 32.25], [-3.06, 8.33, 32.24], [-2.25, 5.84, 30.21], [1.12, 5.83, 29.86], [0.3, 8.55, 27.74], [-3.04, 7.78, 27.64]], "relaxed_positions_A": [[-2.19, 8.15, 6.87], [0.31, 6.03, 6.87], [2.89, 5.89, 7.13], [-0.27, 7.81, 7.71], [-3.16, 9.35, 8.88], [0.14, 9.63, 8.66], [1.6, 7.07, 9.16], [4.74, 6.99, 9.39], [3.04, 4.48, 9.62], [0.04, 12.0, 9.72], [3.05, 6.4, 10.61], [0.02, 0.81, 11.45], [-3.05, 8.36, 11.53], [4.57, 5.73, 12.01], [1.52, 5.73, 12.01], [0.0, 3.13, 12.49], [-3.05, 10.65, 12.59], [0.0, 12.39, 13.39], [3.05, 6.84, 14.2], [0.0, 14.35, 14.3], [1.52, 4.46, 14.78], [-1.52, 11.75, 14.78], [-3.05, 9.15, 15.26], [0.0, 9.37, 15.36], [3.05, 3.82, 16.16], [0.0, 5.56, 16.96], [3.05, 5.79, 17.07], [-1.52, 10.48, 17.55], [1.52, 3.19, 17.55], [0.0, 0.59, 18.03], [-3.05, 8.1, 18.13], [0.0, 9.84, 18.93], [3.05, 4.29, 19.73], [0.0, 11.8, 19.83], [-4.58, 9.01, 20.27], [-1.51, 9.22, 20.38], [3.05, 6.57, 20.9], [-0.06, 14.19, 20.84], [-3.06, 8.57, 21.73], [-0.01, 3.08, 22.47], [2.69, 3.35, 22.4], [-1.55, 8.26, 23.3], [-4.56, 7.71, 23.14], [-0.16, 5.53, 23.32], [3.0, 5.65, 23.44], [0.19, 0.22, 24.83], [-3.0, 9.78, 24.92], [1.36, 10.28, 26.48], [-1.99, 2.59, 27.74], [3.91, 8.15, 6.87], [0.31, 13.32, 6.87], [-3.2, 5.89, 7.13], [-0.27, 0.52, 7.71], [2.93, 9.35, 8.88], [0.14, 2.34, 8.66], [-4.5, 7.07, 9.16], [-1.35, 6.99, 9.39], [-3.05, 4.48, 9.62], [0.04, 4.71, 9.72], [-3.04, 6.4, 10.61], [0.02, 8.1, 11.45], [3.05, 8.36, 11.53], [-1.52, 5.73, 12.01], [-4.57, 5.73, 12.01], [0.0, 10.42, 12.49], [3.05, 10.65, 12.59], [0.0, 5.1, 13.39], [-3.05, 6.84, 14.2], [0.0, 7.06, 14.3], [1.52, 11.75, 14.78], [-1.52, 4.46, 14.78], [3.05, 9.15, 15.26], [0.0, 2.08, 15.36], [-3.05, 3.82, 16.16], [0.0, 12.85, 16.96], [-3.05, 5.79, 17.07], [-1.52, 3.19, 17.55], [1.52, 10.48, 17.55], [0.0, 7.88, 18.03], [3.05, 8.1, 18.13], [0.0, 2.55, 18.93], [-3.05, 4.29, 19.73], [0.0, 4.51, 19.83], [1.55, 9.2, 20.36], [-1.52, 1.91, 20.36], [-2.86, 6.51, 20.99], [0.0, 6.84, 20.89], [3.06, 8.6, 21.78], [0.03, 10.33, 22.51], [3.07, 10.63, 22.72], [4.63, 7.82, 23.2], [1.53, 8.11, 23.36], [-1.16, 11.57, 24.38], [-2.83, 5.7, 23.52], [0.01, 7.2, 24.66], [3.32, 9.24, 25.14], [0.12, 2.37, 25.13], [-1.77, 9.76, 27.42], [3.76, 8.28, 39.19], [-4.83, 8.27, 39.18], [0.41, 3.41, 36.85], [3.0, 10.71, 36.84], [3.8, 8.29, 34.51], [-4.9, 8.25, 34.51], [0.48, 3.37, 32.14], [3.04, 10.65, 32.23], [3.79, 8.31, 29.48], [-4.86, 8.21, 29.82], [0.24, 3.24, 27.32], [2.63, 11.33, 27.72], [-2.34, 10.71, 39.19], [1.26, 10.7, 39.18], [0.41, 13.13, 36.85], [3.0, 5.85, 36.84], [-2.3, 10.72, 34.51], [1.19, 10.68, 34.51], [0.4, 13.18, 32.21], [3.0, 5.86, 32.14], [-2.43, 10.69, 29.54], [1.1, 10.7, 30.12], [-0.53, 11.81, 26.55], [2.52, 5.94, 27.27], [-2.34, 5.85, 39.19], [1.26, 5.84, 39.18], [0.41, 8.27, 36.85], [-3.1, 8.28, 36.84], [-2.3, 5.86, 34.51], [1.19, 5.82, 34.51], [0.43, 8.25, 32.24], [-3.07, 8.33, 32.2], [-2.26, 5.85, 30.13], [1.14, 5.86, 29.86], [0.25, 8.5, 27.73], [-3.03, 7.78, 27.57]], "largest_force_eV_per_A": 0.018}, "notes_on_the_results": {"warnings": ["Ba₂PbO₄'s bare levels, and so the dipole, are those of its partly filled plane, and may be far from a real surface's. So may the line-up, where the crystals hardly bond.", "The Fermi level has reached r²SCAN's own conduction band, whose carriers hold it back, so the barriers are less sure. The edges are read just behind the relaxed atoms.", "A negative barrier's size isn't reliable, since the edges were corrected after the charge had settled, and the k-mesh misses the band's extremum. It means that there is little or no barrier, and that the other is about the gap.", "The joined cell has rearranged, moving an atom of O in Ba₂PbO₄ by 3.8 Å and an atom of Sr in SrSn by 2.0 Å, and another search could end elsewhere.", "The crystals have begun to react or mix, and the values include that. These atoms have lost at least half of their shortest bonds to their own crystal, and are bonded to the other: 3 O of Ba₂PbO₄ (from Pb to Sn) and 1 O of Ba₂PbO₄ (from Pb to Sr)."]}, "run_times": ["structure search with the learned potential PET-MAD and D3 (134 atoms): 403 s on 16 vCPUs (Intel Xeon).", "r²SCAN+rVV10 potentials and edges of a bulk crystal in our DFT code (7 atoms): 9 s on 16 vCPUs (Intel Xeon).", "HSE06 band edges of a bulk crystal in our DFT code (7 atoms): 12 s on 16 vCPUs (Intel Xeon).", "r²SCAN+rVV10 relaxation of a slab in our DFT code, 3 runs (36 to 134 atoms): 31 to 222 s each on 16 vCPUs (AMD EPYC).", "r²SCAN+rVV10 single point of a slab in our DFT code, 3 runs (36 to 134 atoms): 102 to 391 s each on 16 vCPUs (AMD EPYC, Intel Xeon)."]}